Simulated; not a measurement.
{"series": "Thermal ALD from Ru(cymene)(chd) and H2", "what_changes": "the film or its face", "about": "These values are gathered from the members' own records, and the series may have further members that aren't given here. A pair of members is compared in the methods that have both. The methods disagree on it if two put it in opposite orders, each by more than any stated margin, and it's otherwise too close to tell if one is within that margin. Signs are counted likewise. A percentage is null where the mean size is within the margin. Agreement between methods doesn't show that they're right.", "quantities": [{"quantity": "the lowest temperature at which one dose of the precursor by itself leaves a C atom a nm² in broken ligands, in K", "methods_and_checks": ["Our own mean-field simulations of thermal ALD on one face of the film, every 25 °C from 50 to 650 °C, with rate constants from plane-wave DFT: rev-vdW-DF2's structures and vibrations, and each functional's single points. Doses are 10 Pa of the precursor for 2 s and 100 Pa of each co-reactant for 10 s. optB88-vdW is close kin to rev-vdW-DF2, and RPBE has no dispersion, which can give a molecule a false barrier to landing. The model has only the film's own surface and buries free carbon only where a quantity says so, so it can miss the decomposition that ends a real window. It assumes that by-products never return, so that an uphill cycle can run, that a dose of Si or B limits itself, and that just one layer of a compound film can react in a cycle, and mixes freely. It also assumes that H and a co-reactant's own species don't crowd the precursor's, though in DFT's layers they do. Many windows rest on that, so a note gives rev-vdW-DF2's value with shared crowding where it differs. Each cycle has its own list of steps, whose choice can change a carbon-bearing precursor's growth hundreds of times, and decide whether there is any. A full layer can jam, since a step's products need their whole size in it, which can give a false lack of growth. Growth can be very sensitive to those sizes: making one residue 7% smaller cut one cycle's a hundredfold, and giving fragments that differ only in H their own sizes, in place of one, moved some onsets by over 200 K, in several functionals alike. Growth counts as the film's where it's near its composition, the precursor doesn't go on depositing with its residues, and no one foreign solid stays favoured, with over one atom a nm² of its foreign elements on the face, through all the doses (in unlimited growth, the precursor's) of the last cycle, or of most of the last ones where they swing. One usually is after some dose, so a real film may be impure. Growth doesn't count as self-limited where a longer dose of the precursor, or of a co-reactant with Al or Zn, was found to raise the deposit steeply, to several layers. All four functionals put every checked deposition from a halide, a carbonyl or RuO4 too far uphill, by about half of its enthalpy's mean size, so a lack of growth, or etching, may be false even where they agree. This model missed our pass mark against published processes (70% of each outcome right, and temperatures within 50 K, better than guessing their median and 75% in order). So did an earlier version, whose cases guided its changes. It ran at its own doses, on flat faces, and is fitted to no case, but wasn't built blind to any. Growth counted, self-limited or not, at any temperature that the paper tried, unless one foreign solid stayed favoured. The figures are rev-vdW-DF2's. Its new cases are too few for a pass. Of 6 processes that grew the metal, it grew it in 3, but all of those are just old cases with one more dose. In 6 that grew an oxide or a nitride, it grew no metal, but nothing else either. For 7 precursors, its temperatures of decomposition were a mean 219 K from the published ones (42% of the absolute temperature; +162 K with its sign), or 120 K (23%; +40 K) if their carbon can become graphite, against 85 K for guessing their median. Many of the published ones are only upper bounds, and one is disputed. On the old cases, which are no test of the changes, it grew the metal in 19 of the 24 that did (RPBE in 4, and rev-vdW-DF2 in 2 if every adsorbate crowds every other), and wrongly in 3 of the 11 that didn't. It was off by 78 K (16%; +58 K) in 18 lowest reported temperatures of growth, against 47 K for guessing, and by 267 K (50%; +255 K) in 8 of decomposition, or 126 K (24%; +37 K) with graphite, against 86 K. Temperatures outside 50 to 650 °C count as those ends, and without graphite 9 of the 15 precursors didn't decompose below 650 °C. Most of the processes that grew the metal burn the ligands of Ru, Rh or Ir, and none confirms the model's growth from a chloride, or of a silicide or an aluminide. The model also missed our pass mark on published processes for Co, Cu, Ni, Pt, W and four nitrides, with no silicide or aluminide among them. They were listed beforehand, but the model was then changed after runs on closely related cycles, and a few weren't calculated. In rev-vdW-DF2 it grew the metal in 13 of 15 that did (7 if every adsorbate crowds every other, and 4 in RPBE), though two of those were only a Cu precursor's own decomposition. The count stayed at 13 until more of nitrogen's steps were added, which made it 14, but that came after these results had been seen, so the gain is no test. It grew the metal in just 2 of 12 more that had been set aside as poorer tests. It grew a conducting nitride in 2 of 10 that did, and only from 450 °C. Of 28 that gave an oxide, another nitride or nothing, it wrongly grew the conductor in 11 (4 with that crowding), and nothing in 14. With O₂ or O₃ as the only co-reactant, all 12 processes of Co, Cu, Ni and W really gave oxides, but it gave the metal in 7. It was off by a mean 122 K (23% of the absolute temperature; +89 K with its sign) in 11 lowest reported temperatures of growth, most of all on the nitrides, against 79 K for guessing their median. In 11 temperatures of decomposition, many only bounds and none on Cu or Ni, it was off by 264 K (51%; +264 K), or 135 K (26%; +84 K) with graphite, against 66 K. Those figures count as 650 °C the 2 that didn't grow below that, and the 7 that didn't decompose (1 with graphite)."], "members": [{"member": "Ru(0001)", "note": "None up to 923 K in RPBE. Perhaps lower in rev-vdW-DF2, r²SCAN+rVV10 and optB88-vdW. The precursor's carbon has no sink in the model's main runs, so any that stays shuts the face, and limits the growth by assumption. A lack of deposition by the precursor alone, or a window's upper end, is therefore no sign that it's stable. In the other limit, if its carbon can also become graphite with no barrier, which may be too easy, the precursor alone first goes on depositing at 250 °C in rev-vdW-DF2. Only bare C atoms and chains become graphite, so any other fragments can jam the face, and delay that by over 100 K.", "rev-vdW-DF2": 323.0, "r²SCAN+rVV10": 323.0, "optB88-vdW": 323.0}, {"member": "Ru(10-11)", "note": "None up to 923 K in RPBE. Perhaps lower in rev-vdW-DF2, r²SCAN+rVV10 and optB88-vdW. The precursor's carbon has no sink in the model's main runs, so any that stays shuts the face, and limits the growth by assumption. A lack of deposition by the precursor alone, or a window's upper end, is therefore no sign that it's stable. In the other limit, if its carbon can also become graphite with no barrier, which may be too easy, the precursor alone first goes on depositing at 300 °C in rev-vdW-DF2. Only bare C atoms and chains become graphite, so any other fragments can jam the face, and delay that by over 100 K.", "rev-vdW-DF2": 323.0, "r²SCAN+rVV10": 323.0, "optB88-vdW": 323.0}, {"member": "Ru(10-15)", "note": "Perhaps lower in rev-vdW-DF2, r²SCAN+rVV10, optB88-vdW and RPBE. In the model all sites are alike, and each fragment and top has the best place that was found, so on this face every site can act as the step's edge, and the terraces have no paths of their own. As the precursor lands, a ligand already lets go of much of its hold on the metal, so its binding includes that, and its first barriers aren't those of the whole molecule. Whether a search finds such a form is partly chance, and can make similar precursors' binding differ by over 2 eV. The precursor's carbon has no sink in the model's main runs, so any that stays shuts the face, and limits the growth by assumption. A lack of deposition by the precursor alone, or a window's upper end, is therefore no sign that it's stable. In the other limit, if its carbon can also become graphite with no barrier, which may be too easy, the precursor alone first goes on depositing at 225 °C in rev-vdW-DF2. Only bare C atoms and chains become graphite, so any other fragments can jam the face, and delay that by over 100 K.", "rev-vdW-DF2": 323.0, "r²SCAN+rVV10": 323.0, "optB88-vdW": 323.0, "RPBE": 323.0}], "agreement": {"margin": 25.0, "all methods but RPBE": {"on_each_member's_sign": {"agree": 3, "disagree": 0}, "on_each_pair's_order": {"agree": 0, "disagree": 0, "too_close_to_tell": 3}}, "all methods": {"on_each_member's_sign": {"agree": 3, "disagree": 0}, "on_each_pair's_order": {"agree": 0, "disagree": 0, "too_close_to_tell": 3}}, "r²SCAN+rVV10 against rev-vdW-DF2": {"on_each_member's_sign": {"agree": 3, "disagree": 0}, "on_each_pair's_order": {"agree": 0, "disagree": 0, "too_close_to_tell": 3}, "mean_difference": 0.0, "mean_absolute_difference_as_percent_of_the_mean_size": 0.0, "mean_absolute_difference_in_changes_between_members_as_percent_of_their_mean_size": null}, "optB88-vdW against rev-vdW-DF2": {"on_each_member's_sign": {"agree": 3, "disagree": 0}, "on_each_pair's_order": {"agree": 0, "disagree": 0, "too_close_to_tell": 3}, "mean_difference": 0.0, "mean_absolute_difference_as_percent_of_the_mean_size": 0.0, "mean_absolute_difference_in_changes_between_members_as_percent_of_their_mean_size": null}}}, {"quantity": "the lowest temperature at which the precursor by itself goes on depositing if its carbon can also become graphite with no barrier, in K", "methods_and_checks": ["Our own mean-field simulations of thermal ALD on one face of the film, every 25 °C from 50 to 650 °C, with rate constants from plane-wave DFT: rev-vdW-DF2's structures and vibrations, and each functional's single points. Doses are 10 Pa of the precursor for 2 s and 100 Pa of each co-reactant for 10 s. optB88-vdW is close kin to rev-vdW-DF2, and RPBE has no dispersion, which can give a molecule a false barrier to landing. The model has only the film's own surface and buries free carbon only where a quantity says so, so it can miss the decomposition that ends a real window. It assumes that by-products never return, so that an uphill cycle can run, that a dose of Si or B limits itself, and that just one layer of a compound film can react in a cycle, and mixes freely. It also assumes that H and a co-reactant's own species don't crowd the precursor's, though in DFT's layers they do. Many windows rest on that, so a note gives rev-vdW-DF2's value with shared crowding where it differs. Each cycle has its own list of steps, whose choice can change a carbon-bearing precursor's growth hundreds of times, and decide whether there is any. A full layer can jam, since a step's products need their whole size in it, which can give a false lack of growth. Growth can be very sensitive to those sizes: making one residue 7% smaller cut one cycle's a hundredfold, and giving fragments that differ only in H their own sizes, in place of one, moved some onsets by over 200 K, in several functionals alike. Growth counts as the film's where it's near its composition, the precursor doesn't go on depositing with its residues, and no one foreign solid stays favoured, with over one atom a nm² of its foreign elements on the face, through all the doses (in unlimited growth, the precursor's) of the last cycle, or of most of the last ones where they swing. One usually is after some dose, so a real film may be impure. Growth doesn't count as self-limited where a longer dose of the precursor, or of a co-reactant with Al or Zn, was found to raise the deposit steeply, to several layers. All four functionals put every checked deposition from a halide, a carbonyl or RuO4 too far uphill, by about half of its enthalpy's mean size, so a lack of growth, or etching, may be false even where they agree. This model missed our pass mark against published processes (70% of each outcome right, and temperatures within 50 K, better than guessing their median and 75% in order). So did an earlier version, whose cases guided its changes. It ran at its own doses, on flat faces, and is fitted to no case, but wasn't built blind to any. Growth counted, self-limited or not, at any temperature that the paper tried, unless one foreign solid stayed favoured. The figures are rev-vdW-DF2's. Its new cases are too few for a pass. Of 6 processes that grew the metal, it grew it in 3, but all of those are just old cases with one more dose. In 6 that grew an oxide or a nitride, it grew no metal, but nothing else either. For 7 precursors, its temperatures of decomposition were a mean 219 K from the published ones (42% of the absolute temperature; +162 K with its sign), or 120 K (23%; +40 K) if their carbon can become graphite, against 85 K for guessing their median. Many of the published ones are only upper bounds, and one is disputed. On the old cases, which are no test of the changes, it grew the metal in 19 of the 24 that did (RPBE in 4, and rev-vdW-DF2 in 2 if every adsorbate crowds every other), and wrongly in 3 of the 11 that didn't. It was off by 78 K (16%; +58 K) in 18 lowest reported temperatures of growth, against 47 K for guessing, and by 267 K (50%; +255 K) in 8 of decomposition, or 126 K (24%; +37 K) with graphite, against 86 K. Temperatures outside 50 to 650 °C count as those ends, and without graphite 9 of the 15 precursors didn't decompose below 650 °C. Most of the processes that grew the metal burn the ligands of Ru, Rh or Ir, and none confirms the model's growth from a chloride, or of a silicide or an aluminide. The model also missed our pass mark on published processes for Co, Cu, Ni, Pt, W and four nitrides, with no silicide or aluminide among them. They were listed beforehand, but the model was then changed after runs on closely related cycles, and a few weren't calculated. In rev-vdW-DF2 it grew the metal in 13 of 15 that did (7 if every adsorbate crowds every other, and 4 in RPBE), though two of those were only a Cu precursor's own decomposition. The count stayed at 13 until more of nitrogen's steps were added, which made it 14, but that came after these results had been seen, so the gain is no test. It grew the metal in just 2 of 12 more that had been set aside as poorer tests. It grew a conducting nitride in 2 of 10 that did, and only from 450 °C. Of 28 that gave an oxide, another nitride or nothing, it wrongly grew the conductor in 11 (4 with that crowding), and nothing in 14. With O₂ or O₃ as the only co-reactant, all 12 processes of Co, Cu, Ni and W really gave oxides, but it gave the metal in 7. It was off by a mean 122 K (23% of the absolute temperature; +89 K with its sign) in 11 lowest reported temperatures of growth, most of all on the nitrides, against 79 K for guessing their median. In 11 temperatures of decomposition, many only bounds and none on Cu or Ni, it was off by 264 K (51%; +264 K), or 135 K (26%; +84 K) with graphite, against 66 K. Those figures count as 650 °C the 2 that didn't grow below that, and the 7 that didn't decompose (1 with graphite)."], "members": [{"member": "Ru(0001)", "note": "No temperature can be given in RPBE. The precursor's carbon has no sink in the model's main runs, so any that stays shuts the face, and limits the growth by assumption. A lack of deposition by the precursor alone, or a window's upper end, is therefore no sign that it's stable. In the other limit, if its carbon can also become graphite with no barrier, which may be too easy, the precursor alone first goes on depositing at 250 °C in rev-vdW-DF2. Only bare C atoms and chains become graphite, so any other fragments can jam the face, and delay that by over 100 K.", "rev-vdW-DF2": 523.0, "r²SCAN+rVV10": 573.0, "optB88-vdW": 498.0}, {"member": "Ru(10-11)", "note": "No temperature can be given in RPBE. The precursor's carbon has no sink in the model's main runs, so any that stays shuts the face, and limits the growth by assumption. A lack of deposition by the precursor alone, or a window's upper end, is therefore no sign that it's stable. In the other limit, if its carbon can also become graphite with no barrier, which may be too easy, the precursor alone first goes on depositing at 300 °C in rev-vdW-DF2. Only bare C atoms and chains become graphite, so any other fragments can jam the face, and delay that by over 100 K.", "rev-vdW-DF2": 573.0, "r²SCAN+rVV10": 623.0, "optB88-vdW": 573.0}, {"member": "Ru(10-15)", "note": "With shared crowding, 423 K. In the model all sites are alike, and each fragment and top has the best place that was found, so on this face every site can act as the step's edge, and the terraces have no paths of their own. As the precursor lands, a ligand already lets go of much of its hold on the metal, so its binding includes that, and its first barriers aren't those of the whole molecule. Whether a search finds such a form is partly chance, and can make similar precursors' binding differ by over 2 eV. The precursor's carbon has no sink in the model's main runs, so any that stays shuts the face, and limits the growth by assumption. A lack of deposition by the precursor alone, or a window's upper end, is therefore no sign that it's stable. In the other limit, if its carbon can also become graphite with no barrier, which may be too easy, the precursor alone first goes on depositing at 225 °C in rev-vdW-DF2. Only bare C atoms and chains become graphite, so any other fragments can jam the face, and delay that by over 100 K.", "rev-vdW-DF2": 498.0, "r²SCAN+rVV10": 548.0, "optB88-vdW": 448.0, "RPBE": 398.0}], "agreement": {"margin": 25.0, "all methods but RPBE": {"on_each_member's_sign": {"agree": 3, "disagree": 0}, "on_each_pair's_order": {"agree": 2, "disagree": 0, "too_close_to_tell": 1}}, "all methods": {"on_each_member's_sign": {"agree": 3, "disagree": 0}, "on_each_pair's_order": {"agree": 2, "disagree": 0, "too_close_to_tell": 1}}, "r²SCAN+rVV10 against rev-vdW-DF2": {"on_each_member's_sign": {"agree": 3, "disagree": 0}, "on_each_pair's_order": {"agree": 2, "disagree": 0, "too_close_to_tell": 1}, "mean_difference": 50.0, "mean_absolute_difference_as_percent_of_the_mean_size": 9.4, "mean_absolute_difference_in_changes_between_members_as_percent_of_their_mean_size": 0.0}, "optB88-vdW against rev-vdW-DF2": {"on_each_member's_sign": {"agree": 3, "disagree": 0}, "on_each_pair's_order": {"agree": 2, "disagree": 0, "too_close_to_tell": 1}, "mean_difference": -25.0, "mean_absolute_difference_as_percent_of_the_mean_size": 4.7, "mean_absolute_difference_in_changes_between_members_as_percent_of_their_mean_size": 66.7}}}, {"quantity": "the width of the film's window of self-limited growth up to 400 °C, in K (25 for each temperature in it)", "methods_and_checks": ["Our own mean-field simulations of thermal ALD on one face of the film, every 25 °C from 50 to 650 °C, with rate constants from plane-wave DFT: rev-vdW-DF2's structures and vibrations, and each functional's single points. Doses are 10 Pa of the precursor for 2 s and 100 Pa of each co-reactant for 10 s. optB88-vdW is close kin to rev-vdW-DF2, and RPBE has no dispersion, which can give a molecule a false barrier to landing. The model has only the film's own surface and buries free carbon only where a quantity says so, so it can miss the decomposition that ends a real window. It assumes that by-products never return, so that an uphill cycle can run, that a dose of Si or B limits itself, and that just one layer of a compound film can react in a cycle, and mixes freely. It also assumes that H and a co-reactant's own species don't crowd the precursor's, though in DFT's layers they do. Many windows rest on that, so a note gives rev-vdW-DF2's value with shared crowding where it differs. Each cycle has its own list of steps, whose choice can change a carbon-bearing precursor's growth hundreds of times, and decide whether there is any. A full layer can jam, since a step's products need their whole size in it, which can give a false lack of growth. Growth can be very sensitive to those sizes: making one residue 7% smaller cut one cycle's a hundredfold, and giving fragments that differ only in H their own sizes, in place of one, moved some onsets by over 200 K, in several functionals alike. Growth counts as the film's where it's near its composition, the precursor doesn't go on depositing with its residues, and no one foreign solid stays favoured, with over one atom a nm² of its foreign elements on the face, through all the doses (in unlimited growth, the precursor's) of the last cycle, or of most of the last ones where they swing. One usually is after some dose, so a real film may be impure. Growth doesn't count as self-limited where a longer dose of the precursor, or of a co-reactant with Al or Zn, was found to raise the deposit steeply, to several layers. All four functionals put every checked deposition from a halide, a carbonyl or RuO4 too far uphill, by about half of its enthalpy's mean size, so a lack of growth, or etching, may be false even where they agree. This model missed our pass mark against published processes (70% of each outcome right, and temperatures within 50 K, better than guessing their median and 75% in order). So did an earlier version, whose cases guided its changes. It ran at its own doses, on flat faces, and is fitted to no case, but wasn't built blind to any. Growth counted, self-limited or not, at any temperature that the paper tried, unless one foreign solid stayed favoured. The figures are rev-vdW-DF2's. Its new cases are too few for a pass. Of 6 processes that grew the metal, it grew it in 3, but all of those are just old cases with one more dose. In 6 that grew an oxide or a nitride, it grew no metal, but nothing else either. For 7 precursors, its temperatures of decomposition were a mean 219 K from the published ones (42% of the absolute temperature; +162 K with its sign), or 120 K (23%; +40 K) if their carbon can become graphite, against 85 K for guessing their median. Many of the published ones are only upper bounds, and one is disputed. On the old cases, which are no test of the changes, it grew the metal in 19 of the 24 that did (RPBE in 4, and rev-vdW-DF2 in 2 if every adsorbate crowds every other), and wrongly in 3 of the 11 that didn't. It was off by 78 K (16%; +58 K) in 18 lowest reported temperatures of growth, against 47 K for guessing, and by 267 K (50%; +255 K) in 8 of decomposition, or 126 K (24%; +37 K) with graphite, against 86 K. Temperatures outside 50 to 650 °C count as those ends, and without graphite 9 of the 15 precursors didn't decompose below 650 °C. Most of the processes that grew the metal burn the ligands of Ru, Rh or Ir, and none confirms the model's growth from a chloride, or of a silicide or an aluminide. The model also missed our pass mark on published processes for Co, Cu, Ni, Pt, W and four nitrides, with no silicide or aluminide among them. They were listed beforehand, but the model was then changed after runs on closely related cycles, and a few weren't calculated. In rev-vdW-DF2 it grew the metal in 13 of 15 that did (7 if every adsorbate crowds every other, and 4 in RPBE), though two of those were only a Cu precursor's own decomposition. The count stayed at 13 until more of nitrogen's steps were added, which made it 14, but that came after these results had been seen, so the gain is no test. It grew the metal in just 2 of 12 more that had been set aside as poorer tests. It grew a conducting nitride in 2 of 10 that did, and only from 450 °C. Of 28 that gave an oxide, another nitride or nothing, it wrongly grew the conductor in 11 (4 with that crowding), and nothing in 14. With O₂ or O₃ as the only co-reactant, all 12 processes of Co, Cu, Ni and W really gave oxides, but it gave the metal in 7. It was off by a mean 122 K (23% of the absolute temperature; +89 K with its sign) in 11 lowest reported temperatures of growth, most of all on the nitrides, against 79 K for guessing their median. In 11 temperatures of decomposition, many only bounds and none on Cu or Ni, it was off by 264 K (51%; +264 K), or 135 K (26%; +84 K) with graphite, against 66 K. Those figures count as 650 °C the 2 that didn't grow below that, and the 7 that didn't decompose (1 with graphite)."], "members": [{"member": "Ru(0001)", "note": "The precursor's carbon has no sink in the model's main runs, so any that stays shuts the face, and limits the growth by assumption. A lack of deposition by the precursor alone, or a window's upper end, is therefore no sign that it's stable. In the other limit, if its carbon can also become graphite with no barrier, which may be too easy, the precursor alone first goes on depositing at 250 °C in rev-vdW-DF2. Only bare C atoms and chains become graphite, so any other fragments can jam the face, and delay that by over 100 K.", "rev-vdW-DF2": 0.0, "r²SCAN+rVV10": 0.0, "optB88-vdW": 0.0, "RPBE": 0.0}, {"member": "Ru(10-11)", "note": "The precursor's carbon has no sink in the model's main runs, so any that stays shuts the face, and limits the growth by assumption. A lack of deposition by the precursor alone, or a window's upper end, is therefore no sign that it's stable. In the other limit, if its carbon can also become graphite with no barrier, which may be too easy, the precursor alone first goes on depositing at 300 °C in rev-vdW-DF2. Only bare C atoms and chains become graphite, so any other fragments can jam the face, and delay that by over 100 K.", "rev-vdW-DF2": 0.0, "r²SCAN+rVV10": 0.0, "optB88-vdW": 0.0, "RPBE": 0.0}, {"member": "Ru(10-15)", "note": "In the model all sites are alike, and each fragment and top has the best place that was found, so on this face every site can act as the step's edge, and the terraces have no paths of their own. As the precursor lands, a ligand already lets go of much of its hold on the metal, so its binding includes that, and its first barriers aren't those of the whole molecule. Whether a search finds such a form is partly chance, and can make similar precursors' binding differ by over 2 eV. The precursor's carbon has no sink in the model's main runs, so any that stays shuts the face, and limits the growth by assumption. A lack of deposition by the precursor alone, or a window's upper end, is therefore no sign that it's stable. In the other limit, if its carbon can also become graphite with no barrier, which may be too easy, the precursor alone first goes on depositing at 225 °C in rev-vdW-DF2. Only bare C atoms and chains become graphite, so any other fragments can jam the face, and delay that by over 100 K. Growth counts as self-limited at 325 to 400 °C in rev-vdW-DF2, though it's unlimited at a lower temperature. Only thresholds tell the two apart, so it may still rise in step with the dose. At 150 °C in optB88-vdW, where no growth is given, Ru starts to deposit within 200 more cycles, though perhaps not as the pure film. A functional was run so long at one temperature at most, so growth may start late at others too.", "rev-vdW-DF2": 0.0, "r²SCAN+rVV10": 0.0, "optB88-vdW": 0.0, "RPBE": 0.0}], "agreement": {"margin": 25.0, "all methods but RPBE": {"on_each_member's_sign": {"agree": 0, "disagree": 0, "too_close_to_tell": 3}, "on_each_pair's_order": {"agree": 0, "disagree": 0, "too_close_to_tell": 3}}, "all methods": {"on_each_member's_sign": {"agree": 0, "disagree": 0, "too_close_to_tell": 3}, "on_each_pair's_order": {"agree": 0, "disagree": 0, "too_close_to_tell": 3}}, "r²SCAN+rVV10 against rev-vdW-DF2": {"on_each_member's_sign": {"agree": 0, "disagree": 0, "too_close_to_tell": 3}, "on_each_pair's_order": {"agree": 0, "disagree": 0, "too_close_to_tell": 3}, "mean_difference": 0.0, "mean_absolute_difference_as_percent_of_the_mean_size": null, "mean_absolute_difference_in_changes_between_members_as_percent_of_their_mean_size": null}, "optB88-vdW against rev-vdW-DF2": {"on_each_member's_sign": {"agree": 0, "disagree": 0, "too_close_to_tell": 3}, "on_each_pair's_order": {"agree": 0, "disagree": 0, "too_close_to_tell": 3}, "mean_difference": 0.0, "mean_absolute_difference_as_percent_of_the_mean_size": null, "mean_absolute_difference_in_changes_between_members_as_percent_of_their_mean_size": null}, "RPBE against rev-vdW-DF2": {"on_each_member's_sign": {"agree": 0, "disagree": 0, "too_close_to_tell": 3}, "on_each_pair's_order": {"agree": 0, "disagree": 0, "too_close_to_tell": 3}, "mean_difference": 0.0, "mean_absolute_difference_as_percent_of_the_mean_size": null, "mean_absolute_difference_in_changes_between_members_as_percent_of_their_mean_size": null}}}]}